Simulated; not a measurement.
{"reaction": "NbH3Cp2 + AlCl3 → NbH3CpCl + AlCpCl2", "what": "Exchange of ligands in the gas: Cp on Nb changes places with Cl on the Al of AlCl3.", "abbreviations": {"Cp": "cyclopentadienyl, C5H5"}, "about": "One reaction of two uncharged molecules in the gas. The first is a precursor for atomic layer or chemical vapour deposition, a fragment of one or the product of its earlier exchanges, and the other a co-reactant, etchant, by-product or radical that it may meet. Such reactions run where doses overlap, and are only analogues of those on a surface. The reaction was listed by rule, so the same pair may react faster in another way, and its molecules may never have been made. Each is taken as a monomer, though some, such as BH3 and many of Al's, dimerise. Formulas show which atoms are joined, and no multiple bonds.", "method": {"program": "PySCF 2.15.1, in Gaussian basis sets with density fitting. Elements beyond Kr have scalar-relativistic core potentials, and lighter ones no relativity.", "search": "The learned potential OrbMol-v2 searched each molecule's shapes, conformers and spins. It sought the path from random guesses with the bonds half made, and by drawing the free molecules together, and followed each saddle down on both sides. Isomers of one complex are taken to interconvert freely.", "structures": "The lowest few forms of each molecule and the lowest path's saddles were relaxed in ωB97X-D3(BJ), in def2-TZVP with def2-SVP on C and H. So were that path's intermediates, and the reactants' complex and the deepest one where the potential binds them by over 34 kJ/mol, in one whole spin. That functional also gave the harmonic vibrations (by finite differences), the dipoles, the Mayer bond orders and the Hirshfeld charges, whose free atoms are spherical, spin-restricted Hartree–Fock ones.", "energies": "Single points on those structures in def2-TZVPD, with no counterpoise correction. ωB97M-V is the main method, and each molecule has the spin that is lowest in it. Open shells are unrestricted, and so is a singlet saddle, pair's complex or molecule with a partly filled d shell, where ωB97X-D3(BJ) finds that lower. Those states were tested for stability only in that functional, from which the others start. The d⁰ molecules of Cr, Ru and Os were tested too, unless a doubt says otherwise, but are taken as open shells only where all four functionals prefer that by 8 kJ/mol or more, since exact exchange favours it. Other singlet molecules are restricted and untested. r²SCAN has no exact exchange, and usually puts barriers too low. Spin–orbit coupling is left out, but for the levels of free O, OH and halogen atoms, which are from separate first-order PBE0 runs in our DFT code.", "thermal_terms": "Ideal gases at 1 bar, of rigid rotors with unscaled harmonic vibrations, each in one conformer. The entropy of modes under about 100 cm⁻¹ is damped by Grimme's formula. All the methods share these terms.", "rates": "Transition-state theory from the free reactants over each saddle, with Eckart's tunnelling. That is in series with their meeting, as hard spheres 5 Å across, and with the products' parting, by detailed balance with such a meeting (or for a single product, with its falling apart at kT/h). They're forward rates, in the limit of high pressure, with any complex in a steady state. An error of 10 kJ/mol changes one eightfold at 300 °C. The shared entropies' error can be tenfold too, and isn't in the spread."}, "known_errors": ["Against measurements on small molecules, ωB97M-V missed three of our five marks. Its reaction enthalpies are off by 7 kJ/mol on average (8%) in 27 cases with no transition metal, which passed, and by 20 (24%) in 14 with one, which missed. Its 16 rates of abstraction are off threefold on average, which passed. Its 12 other rates are off twentyfold, and their changes between like cases by 106%, which missed. The worst are its only two of transition metals: Ti(NMe2)4 with NH3 is ten million times too slow, for no known reason, and Fe(CO)4 with H2, which changes spin, 20,000 times too fast. Its 20 activation energies are off by 7 kJ/mol (42%), which missed. In that order CCSD(T), which lacks that Ti case, is off by 6%, 16%, elevenfold, eightfold and 21%. Four more cases have no calculated rate. Nearly all the rates are of silanes and germanes, and none is of Mo, W, Ru, Rh or Ir, nor of an exchange between centres, a silylation, an addition to an oxo or a transfer of O.", "In 47 random cases with a rate, most of them small, a separate search from other random starts gave one over ten times higher in 1 (2%), by 300,000 times, and over ten times lower in 2.", "DFT refines only the potential's lowest saddle for a stage, unless that fails. "], "molecules": {"NbH3Cp2": {"spin": "singlet", "reacting_bonds": ["Nb–C 2.37 Å, order 0.43; summed over that group's 5 donor atoms, 2.02"], "charges_e": ["Nb +0.41"], "dipole_D": 2.47, "symmetry_number": 2}, "AlCl3": {"spin": "singlet", "reacting_bonds": ["Al–Cl 2.07 Å, order 1.27"], "charges_e": ["Al +0.54"], "dipole_D": 0.0, "symmetry_number": 6}, "NbH3CpCl": {"spin": "singlet", "reacting_bonds": ["Nb–Cl 2.30 Å, order 1.00"], "charges_e": ["Nb +0.51"], "dipole_D": 3.95, "symmetry_number": 1}, "AlCpCl2": {"spin": "singlet", "reacting_bonds": ["Al–C 2.19 Å, order 0.47; summed over that group's 5 donor atoms, 2.18"], "charges_e": ["Al +0.46"], "dipole_D": 4.17, "symmetry_number": 1}}, "reaction_enthalpy_at_298_K_kJ_mol": {"ωB97M-V": 134.2, "PW6B95-D3(BJ)": 129.6, "PBE0-D3(BJ)": 129.0, "r²SCAN-D4": 123.5, "range": "10.7 kJ/mol, 8% of their mean size", "signs": "agree"}, "of_which_zero_point_kJ_mol": -4.4, "ωB97M-V_reaction_free_energy_at_1_bar_kJ_mol": {"100 °C": 116.5, "200 °C": 112.1, "300 °C": 107.8, "400 °C": 103.4}, "paths": [{"whole_spin": "singlet", "tries": 176, "path": "The lowest found. A lower one may exist.", "stages": [{"saddle_between": "the reactants' complex and an intermediate with both the old and the new bonds, by descents on the potential, whose saddle is like this one", "imaginary_mode_cm-1": "88i", "enthalpy_over_the_free_reactants_at_298_K_kJ_mol": {"ωB97M-V": 74.7, "PW6B95-D3(BJ)": 66.2, "PBE0-D3(BJ)": 63.9, "r²SCAN-D4": 65.9, "range": "10.8 kJ/mol, 16% of their mean size", "signs": "agree"}, "of_which_zero_point_kJ_mol": 0.3, "entropy_at_298_K_J_mol_K": -170.5, "parting": ["Nb–C 2.50 Å, order 0.32; summed over that group's 5 donor atoms, 1.07", "Al–Cl 2.15 Å, order 0.92"], "forming": ["Nb–Cl 2.89 Å, order 0.33", "Al–C 2.04 Å, order 0.65; summed over that group's 5 donor atoms, 0.69"], "charge_on_the_first_reactants_atoms_e": 0.28, "structure_Å": "Nb 0.00 0.00 0.00; C 0.41 0.55 2.40; H 1.03 -0.21 2.87; C 0.90 1.72 1.68; H 1.94 1.92 1.43; C -0.17 2.59 1.50; H -0.11 3.58 1.04; C -1.39 1.97 1.99; H -2.01 2.58 2.67; C -0.97 0.65 2.50; H -1.63 -0.05 3.01; C 0.54 -1.85 -1.30; H 1.54 -2.01 -1.69; C -0.52 -1.18 -1.98; H -0.47 -0.72 -2.96; C -1.66 -1.24 -1.15; H -2.63 -0.79 -1.35; C -1.32 -1.93 0.04; H -2.00 -2.11 0.88; C 0.04 -2.33 -0.05; H 0.58 -2.95 0.66; H 1.65 -0.11 -0.40; H 1.19 -0.78 0.94; H 0.61 0.85 -1.37; Al -2.92 2.01 0.64; Cl -3.93 3.86 0.83; Cl -1.84 1.87 -1.21; Cl -4.13 0.29 0.97"}, {"saddle_between": "an intermediate with both the old and the new bonds and the products' complex, by descents in DFT", "imaginary_mode_cm-1": "88i", "enthalpy_over_the_free_reactants_at_298_K_kJ_mol": {"ωB97M-V": 52.6, "PW6B95-D3(BJ)": 39.3, "PBE0-D3(BJ)": 44.8, "r²SCAN-D4": 46.5, "range": "13.3 kJ/mol, 29% of their mean size", "signs": "agree"}, "of_which_zero_point_kJ_mol": 2.4, "entropy_at_298_K_J_mol_K": -175.8, "parting": ["Nb–C 2.90 Å, order 0.17; summed over that group's 5 donor atoms, 0.23", "Al–Cl 2.21 Å, order 0.82"], "forming": ["Nb–Cl 2.60 Å, order 0.49", "Al–C 2.11 Å, order 0.58; summed over that group's 5 donor atoms, 1.45"], "other_bonds_between_the_two": ["Nb–Cl 2.63 Å, order 0.44"], "charge_on_the_first_reactants_atoms_e": 0.08, "structure_Å": "Nb 0.00 0.00 0.00; C 1.61 -1.65 0.50; H 1.36 -2.57 1.01; C 1.65 -1.45 -0.90; H 1.37 -2.18 -1.66; C 2.06 -0.12 -1.16; H 2.17 0.33 -2.14; C 2.28 0.52 0.09; H 2.65 1.54 0.24; C 2.00 -0.42 1.12; H 2.12 -0.26 2.19; C -2.46 2.33 -2.52; H -3.44 2.79 -2.54; C -1.93 1.41 -3.53; H -2.49 1.00 -4.37; C -0.57 1.22 -3.25; H 0.10 0.56 -3.80; C -0.23 1.99 -2.10; H 0.77 2.14 -1.69; C -1.38 2.69 -1.68; H -1.44 3.35 -0.81; H -0.57 -1.26 1.01; H 0.24 1.57 0.68; H -0.04 0.24 1.68; Al -2.78 0.41 -1.71; Cl -2.46 0.70 0.46; Cl -4.76 -0.15 -2.15; Cl -1.47 -1.37 -1.70"}], "lowest_complexes_found": [{"what": "the reactants' complex", "enthalpy_over_the_free_reactants_at_298_K_kJ_mol": {"ωB97M-V": -129.7, "PW6B95-D3(BJ)": -139.3, "PBE0-D3(BJ)": -136.3, "r²SCAN-D4": -125.6, "range": "13.7 kJ/mol, 10% of their mean size", "signs": "agree"}, "entropy_at_298_K_J_mol_K": -170.6, "parting": ["Nb–C 2.36 Å, order 0.48; summed over that group's 5 donor atoms, 2.26", "Al–Cl 2.13 Å, order 1.06"], "forming": ["Nb–Cl 3.87 Å, order 0.03", "Al–C 3.24 Å, order 0.03"], "other_bonds_between_the_two": ["Nb–Al 3.22 Å, order 0.30", "H–Al 1.68 Å, order 0.36"], "charge_on_the_first_reactants_atoms_e": 0.37}, {"what": "an intermediate with both the old and the new bonds", "enthalpy_over_the_free_reactants_at_298_K_kJ_mol": {"ωB97M-V": 30.7, "PW6B95-D3(BJ)": 20.5, "PBE0-D3(BJ)": 23.4, "r²SCAN-D4": 25.3, "range": "10.2 kJ/mol, 41% of their mean size", "signs": "agree"}, "entropy_at_298_K_J_mol_K": -167.2, "parting": ["Nb–C 2.85 Å, order 0.26; summed over that group's 5 donor atoms, 0.46", "Al–Cl 2.18 Å, order 0.84"], "forming": ["Nb–Cl 2.57 Å, order 0.51", "Al–C 1.99 Å, order 0.79; summed over that group's 5 donor atoms, 1.06"], "other_bonds_between_the_two": ["Nb–Cl 2.71 Å, order 0.41"], "charge_on_the_first_reactants_atoms_e": 0.07}]}], "rates": {"°C": [100, 200, 300, 400], "log10_rate_constant_cm3_per_molecule_and_s": {"ωB97M-V": [-26.2, -23.6, -22.1, -21.0], "PW6B95-D3(BJ)": [-25.4, -22.7, -21.3, -20.3], "PBE0-D3(BJ)": [-25.3, -22.4, -21.1, -20.1], "r²SCAN-D4": [-24.9, -22.6, -21.3, -20.3], "range": [1.3, 1.2, 1.0, 0.9]}, "ωB97M-V_log10_chance_per_collision": [-16.6, -14.0, -12.5, -11.5], "ωB97M-V_limited_at_300_°C_by": "a saddle", "ωB97M-V_tunnelling_factor_at_the_highest_saddle": [1.0, 1.0, 1.0, 1.0]}, "doubts": ["Some of these results are doubtful; see the notes after them."], "notes_on_the_results": {"doubts": ["At 100 °C and 1 bar a complex's free energy in ωB97M-V is 65 kJ/mol under both the free reactants' and the products'. So once collisions have cooled it the pair can be held there, and the products may come far more slowly than this rate, which counts only free reactants."]}, "run_times": ["search over shapes, conformers and spins, with the learned potential OrbMol-v2, 4 runs (4 to 24 atoms): 13 to 170 s each on 4 vCPUs (AMD EPYC, Intel Xeon).", "ωB97X-D3(BJ) relaxations and vibrations, and single points in four functionals, in PySCF, 3 runs (13 to 24 atoms): 522 to 2,038 s each on 8 vCPUs (AMD EPYC, Intel Xeon).", "ωB97X-D3(BJ) relaxations and vibrations, and single points in four functionals, in PySCF (4 atoms): 68 s on 4 vCPUs (AMD EPYC).", "search for a reaction's path, with the learned potential OrbMol-v2, 2 runs (28 atoms): 1,717 to 1,951 s each on 16 vCPUs (AMD EPYC).", "ωB97X-D3(BJ) saddle search and vibrations, and single points in four functionals, in PySCF, 2 runs (28 atoms): 9,594 to 10,523 s each on 16 vCPUs (AMD EPYC).", "ωB97X-D3(BJ) relaxation of a complex, its vibrations, and single points in four functionals, in PySCF, 2 runs (28 atoms): 4,877 to 8,176 s each on 16 vCPUs (AMD EPYC)."]}